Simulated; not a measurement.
{"formula": "CoNi2Pt6", "space_group": "Fmmm", "property": "a calculation that gave no result", "of": {"calculation": "magnetocrystalline anisotropy", "settings": {"functional": "r2SCAN", "self-consistent": false}}, "method": {"name": "magnetocrystalline anisotropy, for the crystal as relaxed in r²SCAN", "program": "dft"}, "notes": ["The remaining notes are on the crystal's structure and ground state.", "r²SCAN can give a metal moments that are too large, or that the real one lacks, and can choose the wrong order."], "structure": {"cell": {"a": 3.864, "b": 11.199, "c": 11.593}, "sites": [["Co", "4a", 0, 0, 0], ["Ni", "8i", 0, 0, 0.3351], ["Pt", "8h", 0, 0.3426, 0], ["Pt", "16m", 0, 0.1568, 0.1669]], "relaxed_in": "r²SCAN", "starting_structure": "a guess, made by putting other elements into another crystal's structure, and relaxing or resizing it with learned potentials"}, "ground_state": {"method": "r²SCAN", "program": "dft", "energy_above_hull_meV_per_atom": 0, "magnetic_order": "ferromagnetic"}, "notes_on_the_results": {"notes": ["The anisotropy is not settled, since the finest k-mesh gives K = 0.49 MJ/m³, but only to within about 0.48. Spin–orbit coupling is added to the collinear state by second variation. In r²SCAN the spin moments within atomic spheres are Co 2.29, Ni 1.07, Pt1 0.36, Pt2 0.37 μB. The net spin moment gives μ₀M = 0.59 T. The magnetic atoms are taken to be those of Co and Ni. The finest k-mesh has 10,125 points, with 79 empty bands and a smearing of 0.1 eV."]}, "run_times": {"this_calculation": ["r²SCAN single point with force-theorem magnetic anisotropy, 3 runs (9 atoms, 375 k-points, spin-polarised): from 68 s to 5.5 min (10,125-point k-mesh for the non-self-consistent bands) on 16 vCPUs (AMD EPYC), summing to 8.7 min.", "pymatgen, Ewald sums of magnetic dipoles: 1 s on 4 vCPUs (AMD EPYC).", "Together these used 2.3 vCPU-hours."]}}